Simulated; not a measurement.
{"material": "Fm-3m K₂Se(110) on I4/mmm SrO₂(001)", "family": "junctions of semiconductors and insulators", "design": {"substrate": "SrO2", "film": "K2Se", "fit": 1}, "method": "One abrupt interface between two stoichiometric slabs in vacuum, at 0 K, with the film strained to the substrate. Indices are on the axes of each space group's standard setting. Each crystal was relaxed beforehand in r²SCAN+rVV10 in VASP. The learned potential PET-MAD ranked its faces and endings, and with D3 chose the arrangement, and but for magnetic metals and some other magnets set the film's thinning and inner displacements and each slab's far face, which DFT holds as they are. r²SCAN+rVV10 in our DFT code (PAW, 480 eV, dipole correction) relaxed up to 6 Å on each side of the interface, and the same atoms of each slab alone, for up to three pairs of endings. The values are those of the pair with the highest work of separation less the cost of its two cuts, which is the potential's less what the bare slabs gain in DFT. Band edges are those of the unstrained bulk crystals in HSE06, plus any spin–orbit shift from r²SCAN in VASP, lined up by the atoms' potentials in each slab's middle, and followed to the interface along any field there.", "check_against_measurements": {"summary": "The valence offsets were compared with published measurements on 103 pairs, whatever face was measured, and the conduction offsets on 40, many of them derived from measured gaps. They were 0.91 and 0.93 eV off (root mean square). Half of the valence offsets were within 0.38 eV, but 19 missed by over 1 eV, and the worst by 3.9 eV. Sorted afterwards, those with a face that is said to be made neutral by a partly filled plane, or with a warning of a field, did no better than predicting no change, and those with a gap of over 6 eV were about 1.2 eV off. The work and the dipole are unchecked. About a fifth of the library was added after this comparison: most of its magnets, ordered alloys and semimetals, every crystal of over 24 atoms, and those with Pr, Nd or a noble gas.", "properties": {"valence offset": {"bar": "missed, with a mean error in a change of 0.92 eV, against a bar of 0.35 and 1.76 for predicting no change", "least_change_taken_as_resolved": "0.95 eV"}, "conduction offset": {"bar": "missed, with a mean error in a change of 0.70 eV, against a bar of 0.35 and 1.42 for predicting no change", "least_change_taken_as_resolved": "0.95 eV"}}}, "known_limit": "Our DFT code often warns that a k-mesh, which is shifted off Γ, lacks the crystal's symmetry. For 107 bulk crystals with that warning, the HSE06 gaps were within 0.1 eV of VASP's. Its effect on the slabs is untested.", "warnings": ["Nothing tests how far the two crystals would react in time, or whether this interface could be grown. Other faces, endings or oxygen contents can give very different values."], "substrate": {"formula": "SrO2", "space_group": "I4/mmm", "lattice_lengths_A": [3.532, 3.532, 6.64], "face": "(001)", "cells_in_the_ending": 1, "outer_planes_before_relaxing": "O, Sr at 0.7 Å, O at 1.5 Å", "on_the_relaxed_bare_face": "each element's outermost atom lies at a depth of 0.0 Å for O and 0.8 Å for Sr", "hse06_gap_eV": 4.7, "r2scan_rvv10_gap_without_spin_orbit_coupling_eV": 3.46, "spin_orbit_coupling_included": true, "bare_ionisation_energy_eV": 5.97, "bare_electron_affinity_eV": 1.27}, "film": {"formula": "K2Se", "space_group": "Fm-3m", "lattice_lengths_A": [7.636, 7.636, 7.636], "face": "(110)", "cells_in_the_ending": 1, "outer_planes_before_relaxing": "K₂Se, K₂Se at 2.7 Å", "on_the_relaxed_bare_face": "each element's outermost atom lies at a depth of 0.0 Å for K and 0.2 Å for Se", "note": "The lattice lengths are the unstrained crystal's, and the bare levels the strained film's.", "hse06_gap_eV": 2.96, "r2scan_rvv10_gap_without_spin_orbit_coupling_eV": 2.48, "spin_orbit_coupling_included": true, "bare_ionisation_energy_eV": 4.41, "bare_electron_affinity_eV": 1.45}, "fit": "3 cells of K₂Se(110) on 10 of SrO₂(001), with [001] along [120], in 124.7 Å² and 243 atoms; the film is strained by +3.4% and −2.5% in the plane and −0.1% along its normal", "values": {"valence_offset_eV": 1.45, "conduction_offset_eV": -0.29, "work_of_separation_J_per_m2": 0.35, "shortest_distance_across_A": 2.63, "interface_dipole_eV": -0.11, "alignment": "straddling (type I), with the lower conduction edge in K₂Se and the higher valence edge in K₂Se"}, "standard_errors": {}, "definitions": {"valence_offset_eV": "The film's valence edge less the substrate's.", "conduction_offset_eV": "The film's conduction edge less the substrate's.", "work_of_separation_J_per_m2": "The energy to part the interface into two relaxed slabs, with the film still strained.", "shortest_distance_across_A": "The shortest distance between an atom of the substrate and one of the film.", "interface_dipole_eV": "How far joining raises the film's levels against the substrate's, from where a common vacuum level puts them."}, "search": ["the learned potential PET-MAD, with D3's dispersion, relaxed 32 placings, and has a work of separation of 0.42 J/m² for this one", "SrO₂ ends, before relaxing and in one cell of its face, in O, Sr at 0.7 Å, O at 1.5 Å", "K₂Se ends, before relaxing and in one cell of its face, in K₂Se, K₂Se at 2.7 Å"], "other_endings": [], "bonding": "shortest distance across 2.63 Å (K–O, the film's atom first); contacts within 1.17 times their covalent radii and 0.7 Å of both atoms' shortest: K–O 4.8 per nm² at 2.63–3.13 Å, Se–Sr 1.6 per nm² at 3.18–3.21 Å, K–Sr 2.4 per nm² at 3.58–3.62 Å", "structure": {"cell_A": [[3.532, 7.063, 0.0], [-14.127, 7.063, 0.0], [0.0, 0.0, 50.4]], "symbols": "O Sr O O Sr O O Sr O O Sr O O Sr O O Sr O O Sr O O Sr O O Sr O O Sr O O Sr O O Sr O O Sr O O Sr O O Sr O O Sr O O Sr O O Sr O O Sr O O Sr O O Sr O O Sr O O Sr O O Sr O O Sr O O Sr O O Sr O O Sr O O Sr O O Sr O O Sr O O Sr O O Sr O O Sr O O Sr O O Sr O O Sr O O Sr O O Sr O O Sr O O Sr O O Sr O O Sr O O Sr O O Sr O O Sr O O Sr O O Sr O O Sr O O Sr O O Sr O O Sr O O Sr O O Sr O O Sr O O Sr O O Sr O O Sr O O Sr O O Sr O K K Se K K Se K K Se K K Se K K Se K K Se K K Se K K Se K K Se K K Se K K Se K K Se K K Se K K Se K K Se K K Se K K Se K K Se K K Se K K Se K K Se", "substrate_atoms": 180, "positions_from_the_learned_potential_A": [[-7.07, 10.59, 6.76], [-8.83, 8.82, 7.56], [-7.07, 10.59, 8.27], [-8.84, 8.83, 10.11], [-10.6, 7.06, 10.86], [-8.83, 8.83, 11.6], [-10.6, 7.06, 13.42], [-8.83, 8.83, 14.17], [-10.6, 7.06, 14.92], [-8.83, 8.83, 16.74], [-10.6, 7.06, 17.49], [-8.83, 8.83, 18.24], [-10.6, 7.06, 20.06], [-8.81, 8.83, 20.79], [-10.6, 7.04, 21.56], [-8.89, 8.79, 23.35], [-10.59, 7.04, 24.03], [-8.9, 8.79, 24.89], [-10.6, 7.06, 6.76], [-8.83, 12.35, 7.56], [-10.6, 7.06, 8.27], [-8.84, 12.37, 10.11], [-10.6, 10.6, 10.86], [-8.83, 12.36, 11.6], [-10.6, 10.6, 13.42], [-8.83, 12.36, 14.17], [-10.6, 10.6, 14.92], [-8.83, 12.36, 16.74], [-10.6, 10.6, 17.49], [-8.83, 12.36, 18.24], [-10.6, 10.6, 20.06], [-8.82, 12.34, 20.79], [-10.59, 10.56, 21.55], [-8.83, 12.36, 23.46], [-10.6, 10.61, 23.99], [-8.88, 12.43, 24.98], [-3.54, 7.06, 6.76], [-5.3, 5.29, 7.56], [-3.53, 7.06, 8.27], [-5.31, 5.3, 10.11], [-3.54, 10.6, 10.86], [-5.3, 5.3, 11.6], [-7.06, 3.53, 13.42], [-5.3, 5.3, 14.17], [-7.06, 3.53, 14.92], [-5.3, 5.3, 16.74], [-7.06, 3.53, 17.49], [-5.3, 5.3, 18.24], [-7.06, 3.53, 20.06], [-5.28, 5.32, 20.78], [-7.05, 3.55, 21.55], [-5.29, 5.36, 23.52], [-3.52, 10.58, 24.0], [-5.35, 5.32, 25.04], [-3.54, 10.59, 6.76], [-5.3, 8.82, 7.56], [-3.53, 10.59, 8.27], [-5.31, 8.83, 10.11], [-7.07, 7.06, 10.86], [-5.3, 8.83, 11.6], [-7.06, 7.06, 13.42], [-5.3, 8.83, 14.17], [-7.06, 7.06, 14.92], [-5.3, 8.83, 16.74], [-7.06, 7.06, 17.49], [-5.3, 8.83, 18.24], [-7.06, 7.06, 20.06], [-5.3, 8.83, 20.81], [-7.07, 7.02, 21.57], [-5.33, 8.86, 23.51], [-7.09, 7.09, 24.0], [-5.28, 8.84, 25.03], [-7.07, 7.06, 6.76], [-8.83, 5.29, 7.56], [-7.07, 7.06, 8.27], [-8.84, 5.3, 10.11], [-7.07, 10.6, 10.86], [-8.83, 5.3, 11.6], [-7.06, 10.6, 13.42], [-8.83, 5.3, 14.17], [-7.06, 10.6, 14.92], [-8.83, 5.3, 16.74], [-7.06, 10.6, 17.49], [-8.83, 5.3, 18.24], [-7.06, 10.6, 20.06], [-8.85, 5.27, 20.78], [-7.05, 10.59, 21.56], [-8.84, 5.25, 23.53], [-7.11, 10.57, 24.47], [-8.77, 5.28, 25.04], [-0.0, 7.06, 6.76], [-1.77, 5.29, 7.56], [-0.0, 7.06, 8.27], [-1.78, 5.3, 10.11], [-3.54, 3.53, 10.86], [-1.77, 5.3, 11.6], [-3.53, 3.53, 13.42], [-1.77, 5.3, 14.17], [-3.53, 3.53, 14.92], [-1.77, 5.3, 16.74], [-3.53, 3.53, 17.49], [-1.77, 5.3, 18.24], [-3.53, 3.53, 20.06], [-1.77, 5.31, 20.79], [-3.53, 3.54, 21.55], [-1.76, 5.31, 23.47], [-3.55, 3.57, 24.02], [-1.73, 5.24, 24.98], [-3.54, 3.52, 6.76], [-1.77, 8.82, 7.56], [-3.53, 3.53, 8.27], [-1.78, 8.83, 10.11], [-3.54, 7.06, 10.86], [-1.77, 8.83, 11.6], [-3.53, 7.06, 13.42], [-1.77, 8.83, 14.17], [-3.53, 7.06, 14.92], [-1.77, 8.83, 16.74], [-3.53, 7.06, 17.49], [-1.77, 8.83, 18.24], [-3.53, 7.06, 20.06], [-1.78, 8.82, 20.79], [-3.54, 7.06, 21.56], [-1.73, 8.85, 23.39], [-3.49, 7.11, 24.47], [-1.66, 8.85, 24.9], [-10.6, 10.59, 6.76], [-12.36, 8.82, 7.56], [-10.6, 10.59, 8.27], [-12.37, 8.83, 10.11], [3.53, 7.06, 10.86], [-12.36, 8.83, 11.6], [0.0, 0.0, 13.42], [-12.36, 8.83, 14.17], [0.0, 0.0, 14.92], [-12.36, 8.83, 16.74], [0.0, 0.0, 17.49], [-12.36, 8.83, 18.24], [0.0, 0.0, 20.06], [-12.36, 8.82, 20.76], [-14.09, 7.09, 21.56], [-12.36, 8.8, 23.51], [3.47, 7.05, 24.08], [-12.31, 8.82, 25.02], [3.53, 7.06, 6.76], [1.76, 5.29, 7.56], [-10.6, 14.12, 8.27], [1.76, 5.3, 10.11], [-0.0, 3.53, 10.86], [1.77, 5.3, 11.6], [-0.0, 3.53, 13.42], [1.77, 5.3, 14.17], [-0.0, 3.53, 14.92], [1.77, 5.3, 16.74], [-0.0, 3.53, 17.49], [1.77, 5.3, 18.24], [-0.0, 3.53, 20.06], [1.76, 5.29, 20.76], [-0.02, 3.5, 21.56], [1.77, 5.3, 23.22], [0.04, 3.54, 24.11], [1.77, 5.29, 24.77], [-0.0, 3.52, 6.76], [-1.77, 1.76, 7.56], [-0.0, 3.53, 8.27], [-1.78, 1.77, 10.11], [-0.0, 7.06, 10.86], [-1.77, 1.77, 11.6], [-0.0, 7.06, 13.42], [-1.77, 1.77, 14.17], [-0.0, 7.06, 14.92], [-1.77, 1.77, 16.74], [-0.0, 7.06, 17.49], [-1.77, 1.77, 18.24], [-0.0, 7.06, 20.06], [-1.76, 1.77, 20.76], [-0.0, 7.09, 21.55], [-1.79, 1.8, 23.5], [0.02, 7.03, 24.01], [-1.78, 1.77, 25.02], [-4.56, 10.45, 43.64], [-6.2, 7.18, 43.64], [-7.73, 9.99, 43.46], [-8.61, 8.23, 40.91], [-2.15, 9.4, 40.92], [-7.15, 5.28, 41.05], [-4.49, 10.59, 38.27], [-6.27, 7.03, 38.27], [-3.02, 7.64, 38.28], [-3.9, 5.88, 35.58], [-6.86, 11.74, 35.58], [-7.14, 5.28, 35.58], [-4.49, 10.59, 32.88], [-6.27, 7.03, 32.88], [-3.02, 7.64, 32.88], [-3.93, 5.84, 30.23], [-2.15, 9.4, 30.2], [-7.15, 5.28, 30.16], [-4.56, 10.52, 27.45], [-6.18, 7.08, 27.44], [-3.07, 7.61, 27.72], [-9.27, 12.8, 43.64], [-10.91, 9.53, 43.64], [1.68, 5.28, 43.46], [0.8, 3.52, 40.91], [-6.85, 11.76, 40.92], [-11.86, 7.64, 41.05], [-9.2, 12.95, 38.27], [-10.98, 9.39, 38.27], [-7.73, 9.99, 38.28], [-8.61, 8.24, 35.58], [2.56, 7.03, 35.58], [-11.85, 7.64, 35.58], [-9.2, 12.95, 32.88], [-10.98, 9.39, 32.88], [-7.73, 9.99, 32.88], [-8.6, 8.24, 30.19], [-6.83, 11.79, 30.23], [-11.85, 7.65, 30.16], [-9.24, 12.81, 27.53], [-10.99, 9.42, 27.44], [-7.69, 10.03, 27.71], [0.15, 8.09, 43.64], [-1.49, 4.82, 43.64], [-3.02, 7.63, 43.46], [-3.91, 5.87, 40.91], [2.56, 7.05, 40.92], [-2.44, 2.93, 41.05], [0.22, 8.24, 38.27], [-1.56, 4.68, 38.27], [1.69, 5.28, 38.28], [0.81, 3.53, 35.58], [-2.15, 9.39, 35.58], [-2.43, 2.93, 35.58], [0.22, 8.24, 32.88], [-1.56, 4.68, 32.88], [1.69, 5.28, 32.88], [0.8, 3.52, 30.21], [2.56, 7.07, 30.2], [-2.45, 2.93, 30.17], [0.17, 8.25, 27.38], [-1.52, 4.83, 27.56], [1.66, 5.31, 27.72]], "relaxed_positions_A": [[-7.07, 10.59, 6.76], [-8.83, 8.82, 7.56], [-7.07, 10.59, 8.27], [-8.84, 8.83, 10.11], [-10.6, 7.06, 10.86], [-8.83, 8.83, 11.6], [-10.6, 7.06, 13.42], [-8.83, 8.83, 14.17], [-10.6, 7.06, 14.92], [-8.83, 8.83, 16.74], [-10.6, 7.06, 17.49], [-8.83, 8.83, 18.24], [-10.6, 7.06, 20.06], [-8.81, 8.84, 20.81], [-10.6, 7.05, 21.55], [-8.88, 8.8, 23.34], [-10.58, 7.03, 24.02], [-8.91, 8.79, 24.85], [-10.6, 7.06, 6.76], [-8.83, 12.35, 7.56], [-10.6, 7.06, 8.27], [-8.84, 12.37, 10.11], [-10.6, 10.6, 10.86], [-8.83, 12.36, 11.6], [-10.6, 10.6, 13.42], [-8.83, 12.36, 14.17], [-10.6, 10.6, 14.92], [-8.83, 12.36, 16.74], [-10.6, 10.6, 17.49], [-8.83, 12.36, 18.24], [-10.6, 10.6, 20.06], [-8.82, 12.35, 20.82], [-10.59, 10.57, 21.54], [-8.84, 12.35, 23.45], [-10.6, 10.61, 23.99], [-8.88, 12.44, 24.95], [-3.54, 7.06, 6.76], [-5.3, 5.29, 7.56], [-3.53, 7.06, 8.27], [-5.31, 5.3, 10.11], [-3.54, 10.6, 10.86], [-5.3, 5.3, 11.6], [-7.06, 3.53, 13.42], [-5.3, 5.3, 14.17], [-7.06, 3.53, 14.92], [-5.3, 5.3, 16.74], [-7.06, 3.53, 17.49], [-5.3, 5.3, 18.24], [-7.06, 3.53, 20.06], [-5.28, 5.32, 20.8], [-7.05, 3.56, 21.55], [-5.29, 5.35, 23.49], [-3.52, 10.58, 23.99], [-5.37, 5.31, 24.99], [-3.54, 10.59, 6.76], [-5.3, 8.82, 7.56], [-3.53, 10.59, 8.27], [-5.31, 8.83, 10.11], [-7.07, 7.06, 10.86], [-5.3, 8.83, 11.6], [-7.06, 7.06, 13.42], [-5.3, 8.83, 14.17], [-7.06, 7.06, 14.92], [-5.3, 8.83, 16.74], [-7.06, 7.06, 17.49], [-5.3, 8.83, 18.24], [-7.06, 7.06, 20.06], [-5.3, 8.83, 20.86], [-7.07, 7.03, 21.54], [-5.32, 8.85, 23.48], [-7.08, 7.09, 23.98], [-5.3, 8.83, 24.99], [-7.07, 7.06, 6.76], [-8.83, 5.29, 7.56], [-7.07, 7.06, 8.27], [-8.84, 5.3, 10.11], [-7.07, 10.6, 10.86], [-8.83, 5.3, 11.6], [-7.06, 10.6, 13.42], [-8.83, 5.3, 14.17], [-7.06, 10.6, 14.92], [-8.83, 5.3, 16.74], [-7.06, 10.6, 17.49], [-8.83, 5.3, 18.24], [-7.06, 10.6, 20.06], [-8.85, 5.28, 20.8], [-7.05, 10.6, 21.56], [-8.84, 5.25, 23.5], [-7.12, 10.56, 24.54], [-8.77, 5.28, 25.0], [-0.0, 7.06, 6.76], [-1.77, 5.29, 7.56], [-0.0, 7.06, 8.27], [-1.78, 5.3, 10.11], [-3.54, 3.53, 10.86], [-1.77, 5.3, 11.6], [-3.53, 3.53, 13.42], [-1.77, 5.3, 14.17], [-3.53, 3.53, 14.92], [-1.77, 5.3, 16.74], [-3.53, 3.53, 17.49], [-1.77, 5.3, 18.24], [-3.53, 3.53, 20.06], [-1.78, 5.31, 20.83], [-3.53, 3.55, 21.55], [-1.76, 5.31, 23.46], [-3.54, 3.57, 24.01], [-1.73, 5.23, 24.95], [-3.54, 3.52, 6.76], [-1.77, 8.82, 7.56], [-3.53, 3.53, 8.27], [-1.78, 8.83, 10.11], [-3.54, 7.06, 10.86], [-1.77, 8.83, 11.6], [-3.53, 7.06, 13.42], [-1.77, 8.83, 14.17], [-3.53, 7.06, 14.92], [-1.77, 8.83, 16.74], [-3.53, 7.06, 17.49], [-1.77, 8.83, 18.24], [-3.53, 7.06, 20.06], [-1.78, 8.82, 20.81], [-3.54, 7.06, 21.56], [-1.72, 8.85, 23.36], [-3.48, 7.1, 24.55], [-1.67, 8.87, 24.87], [-10.6, 10.59, 6.76], [-12.36, 8.82, 7.56], [-10.6, 10.59, 8.27], [-12.37, 8.83, 10.11], [3.53, 7.06, 10.86], [-12.36, 8.83, 11.6], [0.0, 0.0, 13.42], [-12.36, 8.83, 14.17], [0.0, 0.0, 14.92], [-12.36, 8.83, 16.74], [0.0, 0.0, 17.49], [-12.36, 8.83, 18.24], [0.0, 0.0, 20.06], [-12.36, 8.83, 20.79], [-14.09, 7.1, 21.55], [-12.36, 8.8, 23.47], [3.48, 7.06, 24.08], [-12.32, 8.81, 24.98], [3.53, 7.06, 6.76], [1.76, 5.29, 7.56], [-10.6, 14.12, 8.27], [1.76, 5.3, 10.11], [-0.0, 3.53, 10.86], [1.77, 5.3, 11.6], [0.0, 3.53, 13.42], [1.77, 5.3, 14.17], [0.0, 3.53, 14.92], [1.77, 5.3, 16.74], [0.0, 3.53, 17.49], [1.77, 5.3, 18.24], [0.0, 3.53, 20.06], [1.76, 5.3, 20.78], [-0.03, 3.5, 21.55], [1.77, 5.3, 23.21], [0.05, 3.54, 24.12], [1.77, 5.3, 24.73], [-0.0, 3.52, 6.76], [-1.77, 1.76, 7.56], [-0.0, 3.53, 8.27], [-1.78, 1.77, 10.11], [-0.0, 7.06, 10.86], [-1.77, 1.77, 11.6], [0.0, 7.06, 13.42], [-1.77, 1.77, 14.17], [0.0, 7.06, 14.92], [-1.77, 1.77, 16.74], [0.0, 7.06, 17.49], [-1.77, 1.77, 18.24], [0.0, 7.06, 20.06], [-1.76, 1.77, 20.79], [-0.0, 7.09, 21.54], [-1.77, 1.8, 23.47], [0.01, 7.04, 24.0], [-1.8, 1.78, 24.97], [-4.56, 10.45, 43.63], [-6.2, 7.18, 43.64], [-7.73, 9.99, 43.46], [-8.61, 8.23, 40.91], [-2.15, 9.4, 40.91], [-7.15, 5.28, 41.05], [-4.49, 10.59, 38.27], [-6.27, 7.03, 38.27], [-3.02, 7.64, 38.27], [-3.9, 5.88, 35.57], [-6.86, 11.74, 35.57], [-7.14, 5.28, 35.57], [-4.49, 10.59, 32.87], [-6.27, 7.03, 32.87], [-3.02, 7.64, 32.87], [-3.92, 5.86, 30.23], [-2.15, 9.39, 30.2], [-7.14, 5.29, 30.12], [-4.53, 10.53, 27.46], [-6.2, 7.09, 27.45], [-3.05, 7.61, 27.66], [-9.27, 12.8, 43.63], [-10.91, 9.53, 43.64], [1.69, 5.28, 43.46], [0.8, 3.52, 40.91], [-6.85, 11.76, 40.91], [-11.86, 7.64, 41.05], [-9.2, 12.95, 38.27], [-10.98, 9.39, 38.27], [-7.73, 9.99, 38.27], [-8.61, 8.24, 35.57], [2.56, 7.03, 35.57], [-11.85, 7.64, 35.57], [-9.2, 12.95, 32.87], [-10.98, 9.39, 32.87], [-7.73, 9.99, 32.87], [-8.6, 8.25, 30.19], [-6.83, 11.78, 30.23], [-11.84, 7.64, 30.13], [-9.25, 12.81, 27.53], [-10.98, 9.4, 27.42], [-7.68, 10.02, 27.65], [0.15, 8.09, 43.63], [-1.49, 4.82, 43.64], [-3.02, 7.63, 43.46], [-3.91, 5.88, 40.91], [2.56, 7.05, 40.91], [-2.44, 2.93, 41.05], [0.22, 8.24, 38.27], [-1.56, 4.68, 38.27], [1.69, 5.28, 38.27], [0.81, 3.53, 35.57], [-2.15, 9.39, 35.57], [-2.43, 2.93, 35.57], [0.22, 8.24, 32.87], [-1.56, 4.68, 32.87], [1.69, 5.28, 32.87], [0.81, 3.51, 30.22], [2.56, 7.05, 30.21], [-2.45, 2.93, 30.13], [0.22, 8.24, 27.41], [-1.5, 4.82, 27.54], [1.68, 5.28, 27.68]], "largest_force_eV_per_A": 0.078}, "run_times": ["structure search with the learned potential PET-MAD and D3 (243 atoms): 554 s on 16 vCPUs (AMD EPYC).", "r²SCAN+rVV10 potentials and edges of a bulk crystal in our DFT code, 2 runs (3 atoms): 5 to 7 s each on 16 vCPUs (AMD EPYC, Intel Xeon).", "HSE06 band edges of a bulk crystal in our DFT code, 2 runs (3 atoms): 8 to 11 s each on 16 vCPUs (AMD EPYC, Intel Xeon).", "r²SCAN+rVV10 relaxation of a slab in our DFT code, 3 runs (63 to 243 atoms): 40 to 1,704 s each on 16 vCPUs (Intel Xeon).", "r²SCAN+rVV10 single point of a slab in our DFT code (243 atoms): 273 s on 60 vCPUs (Intel Xeon).", "r²SCAN+rVV10 single point of a slab in our DFT code, 2 runs (63 to 180 atoms): 66 to 170 s each on 16 vCPUs (AMD EPYC, Intel Xeon)."]}